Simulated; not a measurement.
{"property": "how strain changes a point defect's energies", "host": "zinc-blende ZnSe", "formula": "ZnSe", "defect": "a vacancy of Zn paired with an interstitial H", "symbol": "v_Zn–H_i", "method": "Plane-wave PAW DFT, in a supercell of 256 sites with one k-point away from Γ, Gaussian smearing of 0.01 eV and no symmetry, at 0 K and without vibrations, dispersion or spin–orbit coupling. Each charge starts from its own lowest site, structure and spin, which a search of many sites, rebonded shapes and random moves had found in r²SCAN and HSE06, without strain and with an older build. HSE06 relaxed the atoms to 0.005 eV/Å without strain, and to 0.01 at each strain of the series. DD-r²SCAN and r²SCAN each moved the atoms again, without strain. Each method has its own lattice and elastic constants, and its cutoff's middle is 510 eV in HSE06, 570 eV in DD-r²SCAN and 570 eV in r²SCAN. DD-r²SCAN is a dielectric-dependent global hybrid on r²SCAN, whose 15.6% of exact exchange is the inverse of r²SCAN's optical permittivity. G₀W₀ gives only the slope of the host's gap, on r²SCAN's orbitals and lattice and among 6×6×6 k-points. Each relaxed cell was searched for lower electronic states. A strained one starts from the unstrained structure and magnetic order, so another form may come lower under strain. Dipoles come from the stress less the perfect supercell's, averaged over the defect's own symmetry. Charged formation energies have Kumagai and Oba's correction, with r²SCAN's static permittivity and its slope in the strain. Their dipoles take the band edge's own slope, in place of the program's estimated offset.", "known_error": "Against measurements, and as a share of their mean size, HSE06 missed the volumes of 12 dopants in Si, Ge, GaAs and diamond by 20% on average, the pressure shifts of 16 levels in Si, Ge, GaAs and InP by 19%, and the traceless dipoles of 6 defects in Si and diamond by 26%, with every clear sign right. Most of those levels' shifts are largely the band's own. No other host was checked, and so no oxide or nitride.", "definitions": "Strain and stress are positive in tension. The conventional cell's a lies along x and its b in the plane of x and y, and tensors are listed as xx, yy, zz, yz, xz and xy. The elastic dipole is minus the formation energy's slope in the strain, with the atoms' chemical potentials fixed. The relaxation volume is that energy's slope in the pressure, where 1 Å³ is 6.24 meV/GPa. It's the crystal's change of volume at a fixed number of sites. An atom's listed neighbours are only its nearest, and may leave out bonds that are over about a tenth longer. So these volumes and the series leave out the new site that a vacancy's atom may take elsewhere, which its formation volume and enthalpy would include. A charged defect's values depend on where its electrons go, and have the Fermi level tied to the valence band's top unless they name the conduction band. Where a strain splits either edge, dipoles and slopes take its mean, while the series takes the highest valence state and the lowest conduction one. Under biaxial strain the crystal is a film on the named plane with a free face, and under uniaxial stress a bar along the named direction with free sides, both by linear elasticity. Slopes are for the printed orientation under each equivalent plane or direction. The series takes at each sign the one that lowers the energy most, as if the defect could turn.", "notes": ["By the search it can also take the charge +1, at which it wasn't strained."], "host_crystal": {"space_group": "F-43m", "a_b_c_Å": {"HSE06": [5.701, 5.701, 5.701], "DD-r²SCAN": [5.664, 5.664, 5.664], "r²SCAN": [5.667, 5.667, 5.667]}, "volume_per_atom_Å3": {"HSE06": 23.16, "DD-r²SCAN": 22.71, "r²SCAN": 22.74}, "bulk_modulus_GPa": {"HSE06": 62, "DD-r²SCAN": 67, "r²SCAN": 65}, "elastic_constants_in_HSE06_GPa": {"C11": 87, "C12": 50, "C44": 40}, "band_gap_eV": {"HSE06": 2.34, "DD-r²SCAN": 2.82, "r²SCAN": 1.88}, "gap_under_pressure_meV_per_GPa": {"HSE06": 72.2, "DD-r²SCAN": 69.9, "r²SCAN": 65.7, "G₀W₀": 77.5}, "dipole_to_add_per_unit_charge_for_the_conduction_band_in_HSE06_eV": [4.5, 4.5, 4.5, 0.0, 0.0, 0.0]}, "states": [{"charge": -1, "net_spin_μB": 0, "structure_in_HSE06": {"point_group_within_0.04_Å": "3m", "in_words": "One H lies between the sites, with 1 Se at 1.48 Å. A site of Zn, which in the perfect crystal has 4 neighbours at a mean 2.47 Å, is empty, with 3 Se at 2.33 Å and 1 Se at 2.67 Å from its middle.", "nearest_atoms_Å": ["H 0.34 0.34 0.34", "Se 1.20 1.20 1.20", "Se -1.68 1.02 -1.68", "Se -1.68 -1.68 1.02", "Se 1.02 -1.68 -1.68"]}, "Bader_charges_and_volumes_in_HSE06": "H +0.02 e and 6.2 Å³; the perfect host's Se -0.86 e and 31.6 Å³; the perfect host's Zn +0.86 e and 14.7 Å³", "elastic_dipole_eV": {"HSE06": [-2.2, -2.2, -2.2, -0.6, -0.6, -0.6], "DD-r²SCAN": [-2.5, -2.5, -2.5, -0.7, -0.7, -0.7], "r²SCAN": [-2.7, -2.7, -2.7, -0.6, -0.6, -0.6]}, "relaxation_volume_Å3": {"HSE06": -5.6, "DD-r²SCAN": -6.0, "r²SCAN": -6.6}, "relaxation_volume_with_the_Fermi_level_at_the_conduction_band_Å3": {"HSE06": -17.2, "DD-r²SCAN": -17.2, "r²SCAN": -17.1}, "slopes_of_the_formation_energy": {"meV_per_%_of_biaxial_strain": {"(0 0 1), (0 1 0), (1 0 0)": {"HSE06": 19, "DD-r²SCAN": 21, "r²SCAN": 22}}, "meV_per_%_of_strain_under_uniaxial_stress": {"[1 1 0], [0 1 1], [1 0 1]": {"HSE06": 15, "DD-r²SCAN": 17, "r²SCAN": 18}, "[1 -1 0], [1 0 -1], [0 1 -1]": {"HSE06": 3, "DD-r²SCAN": 4, "r²SCAN": 5}}}}], "agreement_of_the_methods": "Each of the defect's volumes and slopes has 3 methods. Of the 4 that aren't close to zero, they agree on every sign, and their range is a median 14% of the largest size.", "series_in_HSE06": {"hydrostatic_pressure": {"volume_change_%": [-1.5, 0.0, 1.5], "pressure_GPa": [0.97, 0.0, -0.9], "band_gap_eV": [2.406, 2.338, 2.271], "charge_-1": {"change_in_formation_energy_meV": [-40, 0, 27], "mean_distance_from_H_to_its_1_nearest_Se_Å": [1.478, 1.477, 1.476], "mean_distance_from_an_empty_site_of_Zn_to_its_neighbours_Å": [2.379, 2.416, 2.454]}}, "biaxial_strain_on_(0 0 1)_unless_another_is_named": {"strain_%": [-2.0, -1.0, 0.0, 1.0, 2.0], "stress_GPa": [-1.69, -0.82, 0.0, 0.77, 1.49], "volume_change_per_unit_strain": 0.85, "band_gap_eV": [2.35, 2.347, 2.338, 2.248, 2.16], "rise_of_the_valence_top_beyond_its_mean_slope_meV": [60, 28, 0, 51, 98], "what_spin–orbit_coupling_would_add_to_that_rise_meV": [1, 0, 0, -23, -39], "charge_-1": {"change_in_formation_energy_meV": [-119, -53, 0, -38, -80], "mean_distance_from_H_to_its_1_nearest_Se_Å": [1.478, 1.477, 1.477, 1.477, 1.476], "mean_distance_from_an_empty_site_of_Zn_to_its_neighbours_Å": [2.376, 2.396, 2.416, 2.438, 2.461]}}, "uniaxial_stress_along_[1 1 0]_unless_another_is_named": {"strain_%": [-1.0, 0.0, 1.0], "stress_GPa": [-0.81, 0.0, 0.78], "volume_change_per_unit_strain": 0.43, "band_gap_eV": [2.311, 2.338, 2.292], "rise_of_the_valence_top_beyond_its_mean_slope_meV": [45, 0, 26], "what_spin–orbit_coupling_would_add_to_that_rise_meV": [-19, 0, -5], "charge_-1": {"direction": ["[1 1 0]", null, "[1 -1 0]"], "change_in_formation_energy_meV": [-63, 0, -24], "mean_distance_from_H_to_its_1_nearest_Se_Å": [1.477, 1.477, 1.477], "mean_distance_from_an_empty_site_of_Zn_to_its_neighbours_Å": [2.406, 2.416, 2.427]}}}, "run_times": ["HSE06 relaxation and search for lower states of the perfect supercell, in the DFT code (256 atoms): 128 s on one H200.", "HSE06 relaxation and search for lower states, in the DFT code (256 atoms): 145 s on one H100.", "HSE06 relaxations and searches for lower states under strain of the perfect supercell, in the DFT code, 4 runs (256 atoms): 233 to 450 s each on one H200.", "HSE06 relaxations and searches for lower states under strain, in the DFT code (256 atoms): 1,055 s on one H100.", "DD-r²SCAN relaxation and search for lower states of the perfect supercell, in the DFT code (256 atoms): 177 s on one H200.", "DD-r²SCAN relaxation and search for lower states, in the DFT code (256 atoms): 198 s on one H100.", "r²SCAN relaxation and search for lower states of the perfect supercell, in the DFT code (256 atoms): 510 s on 32 vCPUs (Intel Xeon).", "r²SCAN relaxation and search for lower states, in the DFT code (256 atoms): 853 s on 32 vCPUs (AMD EPYC 9755)."]}